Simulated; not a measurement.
{"formula": "MgGe2O5", "space_group": "P-1", "property": "lattice thermal conductivity", "of": {"temperature_K": 600}, "method": {"name": "the phonons' Boltzmann equation with three-phonon, four-phonon and isotope scattering, and wave-like tunnelling between branches, on forces from r²SCAN", "program": "The DFT code, phono3py 4.13 and FourPhonon 1.3, with our own scripts for the force constants", "known_error": "In our test of r²SCAN near 300 K on 44 crystals that are bonded in three dimensions, it lay typically 13% above single crystals' measured values and 50% above polycrystals', and one in ten was off by a factor of 2."}, "notes": ["The crystal is taken as perfectly ordered, and any mixing of its elements on one kind of site, as in a solid solution, would usually lower the conductivity, and greatly if their masses differ widely.", "The conductivity is a mean over directions, for the perfect lattice as it is at 0 K, whether or not that survives to this temperature.", "The force constants were fitted to the forces in 142 randomly displaced supercells, with Born charges found by perturbation theory with r²SCAN.", "The strongest bonds set the cubic forces' share, which says little of a loosely held atom.", "The carriers' medians are weighted by the heat that each mode carries, and that of the free path needn't be the product of the other two. These medians follow whichever modes still carry the heat, so more scattering can raise them.", "Branches are counted from the lowest at each wavevector.", "The phonons' mesh has 441 wavevectors, and a listed mode's share of the heat is that of all its equivalent wavevectors together. The modes nearest Γ also stand for the longer waves that the mesh misses, so their shares, and those of the lowest frequencies, depend on the mesh.", "Tunnelling between branches is in the conductivity, and is left out of the shares of the heat and of the medians.", "The grains' walls are taken to scatter every phonon. The values by axis within one grain have the bulk crystal's tunnelling.", "An element's sites are numbered in the order in which the structure lists them.", "Wavevectors q are in the reciprocal axes of the conventional cell.", "The remaining notes are on the crystal's structure and ground state.", "The gap in r²SCAN is typically 20 to 30% too narrow, by our tests."], "caution": "The crystal's structure or ground state is in some doubt; see the notes after the results.", "values": {"conductivity_W_per_m_K": 4.4, "conductivity_by_axis_W_per_m_K": {"a": 4.5, "b": 4.5, "c": 4.1}, "principal_conductivities_W_per_m_K": [3.3, 4.6, 5.1], "isotopically_pure_conductivity_W_per_m_K": 4.4, "conductivity_in_100_nm_grains_W_per_m_K": 3.6, "conductivity_by_axis_within_one_100_nm_grain_W_per_m_K": {"a": 3.7, "b": 3.7, "c": 3.5}, "frequency_below_which_heat_is_carried_in_100_nm_grains_cm-1": {"50%": 100, "90%": 348}, "percent_of_heat_by_the_lowest_three_branches_in_100_nm_grains": 70, "lattice_thermal_diffusivity_mm2_per_s": 1.2, "isochoric_heat_capacity_MJ_per_m3_K": 3.69, "heat_carriers": {"median_free_path_nm": 14, "median_speed_km_per_s": 3.8, "median_lifetime_ps": 3.5, "percent_of_heat_capacity_that_carries_half_the_heat": 0.69}, "frequency_below_which_heat_is_carried_cm-1": {"50%": 92, "90%": 300}, "percent_of_heat_by_frequency_cm-1": {"0 to 50": 15, "50 to 100": 43, "100 to 150": 19, "150 to 200": 5, "200 to 250": 4, "250 to 300": 4, "300 to 350": 2, "350 to 400": 2, "400 to 450": 1, "over 450": 5}, "percent_of_heat_by_branch": {"1": 23, "2": 27, "3": 26, "4": 2, "5": 2, "6": 1, "7 to 48": 19}, "modes_that_carry_the_most_heat": [{"branch": 3, "at": "q = (1/9, −1/7, 0)", "equivalent_wavevectors": 2, "frequency_cm-1": 81, "speed_km_per_s": 7.8, "lifetime_ps": 7.7, "percent_of_heat": 3.0}, {"branch": 3, "at": "q = (1/9, 0, 0)", "equivalent_wavevectors": 2, "frequency_cm-1": 62, "speed_km_per_s": 7.6, "lifetime_ps": 9.0, "percent_of_heat": 2.9}, {"branch": 3, "at": "q = (0, 1/7, −1/7)", "equivalent_wavevectors": 2, "frequency_cm-1": 74, "speed_km_per_s": 7.2, "lifetime_ps": 7.3, "percent_of_heat": 2.3}, {"branch": 3, "at": "q = (0, 1/7, 0)", "equivalent_wavevectors": 2, "frequency_cm-1": 74, "speed_km_per_s": 7.1, "lifetime_ps": 7.2, "percent_of_heat": 2.2}, {"branch": 3, "at": "q = (0, 0, 1/7)", "equivalent_wavevectors": 2, "frequency_cm-1": 61, "speed_km_per_s": 7.9, "lifetime_ps": 6.4, "percent_of_heat": 2.1}, {"branch": 2, "at": "q = (1/9, 0, 0)", "equivalent_wavevectors": 2, "frequency_cm-1": 36, "speed_km_per_s": 4.4, "lifetime_ps": 18, "percent_of_heat": 1.9}, {"branch": 3, "at": "q = (1/9, −1/7, 1/7)", "equivalent_wavevectors": 2, "frequency_cm-1": 93, "speed_km_per_s": 7.5, "lifetime_ps": 6.3, "percent_of_heat": 1.9}, {"branch": 2, "at": "q = (0, 1/7, 0)", "equivalent_wavevectors": 2, "frequency_cm-1": 44, "speed_km_per_s": 4.3, "lifetime_ps": 16, "percent_of_heat": 1.8}], "heat_capacity_weighted_anharmonic_linewidth_percent_of_frequency": 3.5, "cubic_forces_at_classical_thermal_displacements_percent_of_harmonic": 19, "four_phonon_percent_of_heat_carrying_phonons_scattering": 11, "tunnelling_percent_of_conductivity": 19}, "structure": {"cell": {"a": 5.081, "b": 5.491, "c": 6.727, "alpha": 105.87, "beta": 97.64, "gamma": 111.55}, "sites": [["Mg", "2i", 0.3628, 0.7321, 0.2604], ["Ge", "1a", 0, 0, 0], ["Ge", "1b", 0, 0, 0.5], ["Ge", "2i", 0.3083, 0.678, 0.7593], ["O", "2i", 0.0087, 0.356, 0.1507], ["O", "2i", 0.1215, 0.9542, 0.2504], ["O", "2i", 0.2847, 0.8559, 0.5776], ["O", "2i", 0.3122, 0.359, 0.6218], ["O", "2i", 0.408, 0.1965, 0.0045]], "relaxed_in": "r²SCAN", "starting_structure": "a guess, made by putting other elements into another crystal's structure, and relaxing or resizing it with learned potentials"}, "ground_state": {"method": "r²SCAN", "program": "dft", "energy_above_hull_meV_per_atom": 33, "magnetic_order": "none"}, "notes_on_the_results": {"notes": ["The direction of the lowest principal value lies 45° from c.", "The conductivity would be 11% higher without four-phonon scattering, and unchanged in the relaxation-time approximation.", "Our own correction for the longest sound waves, which phono3py's mesh samples poorly, gives 13% of the conductivity.", "Tunnelling isn't calculated again for the mean values without four-phonon scattering, with one isotope of each element and in grains, but is held at 0.83 W/(m K).", "By the fitted force constants, the lowest optical mode at Γ is 146 cm⁻¹, with 49% of its kinetic energy on Ge (49% on Ge3), 27% on O and 24% on Mg; and the lowest mode of the waves that double the cell, at q = (0, 1/2, 0), is 91 cm⁻¹, moving the atoms mostly along c, with 64% of its kinetic energy on Ge (31% on Ge3 and 16% on Ge2), 23% on O and 14% on Mg.", "A separate calculation of its harmonic spectrum, by frozen waves, found no imaginary mode at its own wavevectors.", "The remaining notes are on the crystal's structure and ground state.", "Learned potentials relaxed some other structures of this formula and put them higher, and DFT didn't calculate them, so one may still be lower."]}, "run_times": {"this_property": ["Drawing of randomly displaced supercells: 3 s on 4 vCPUs (Intel Xeon).", "r²SCAN single point, 100 runs: from 6 s (80 atoms, 4 k-points) to 21 s (80 atoms, 12 k-points) on 16 vCPUs (AMD EPYC), summing to 19 min.", "r²SCAN single point, 46 runs: from 13 s (48 atoms, 6 k-points) to 21 s (64 atoms, 6 k-points) on 4 vCPUs (AMD EPYC), summing to 14 min.", "r²SCAN DFPT permittivity and Born charges with their ground state (16 atoms, 60 k-points, further k-points of its own for the field's response): 16 s on 16 vCPUs (AMD EPYC).", "phono3py and FourPhonon, phonon Boltzmann transport with three-phonon scattering and randomly sampled four-phonon processes, after a fit of force constants to given forces (16 atoms, 441 three-phonon q-points): 11 min on 16 vCPUs (AMD EPYC).", "Together these used 8.9 vCPU-hours."]}}